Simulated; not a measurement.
{"formula": "LaMnNi4", "space_group": "Cmmm", "property": "Bader charges", "method": {"name": "r²SCAN, with Bader's analysis of the density", "program": "our DFT code", "known_error": "In our tests on over 100 crystals, our DFT code's and VASP's mean charges of an element differed by 0.01 e in the median, and by about 0.3 e at most, in perchlorates, where our DFT code's match a calculation with all the electrons."}, "notes": ["A Bader charge is not an oxidation state: in a salt it's usually smaller, and in an alloy it also counts how the atoms share the space.", "Our own script averages the atoms' charges, and gives any maximum of the density on a bond between two like atoms of a non-metal or metalloid to those atoms.", "Electrons between the atoms, as in an electride, count as an atom's unless the density has a maximum there.", "The remaining notes are on the crystal's structure and ground state.", "r²SCAN can give a metal moments that are too large, or that the real one lacks, and can choose the wrong order."], "values": {"mean_charges_e": {"La": 1.4, "Mn": 0.41, "Ni": -0.45}, "mean_basin_volumes_Å3": {"La": 19.8, "Mn": 13.1, "Ni": 13.9}}, "structure": {"cell": {"a": 5.062, "b": 8.678, "c": 4.034}, "sites": [["La", "2a", 0, 0, 0], ["Mn", "2c", 0.5, 0, 0.5], ["Ni", "4f", 0.25, 0.25, 0.5], ["Ni", "4i", 0, 0.3231, 0]], "relaxed_in": "r²SCAN", "starting_structure": "a guess, made by putting other elements into another crystal's structure, and relaxing or resizing it with learned potentials"}, "ground_state": {"method": "r²SCAN", "program": "our DFT code", "energy_above_hull_meV_per_atom": 19, "magnetic_order": "ferromagnetic"}, "run_times": {"this_property": ["Our DFT code, r²SCAN single point with Bader charges (6 atoms, 960 k-points, spin-polarised): 87 s on 4 vCPUs (AMD EPYC)."]}}